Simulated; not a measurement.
{"series": "Zr2Si (CuAl2 type) with any excess held in solution", "what_changes": "the composition", "about": "These values are gathered from the members' own records, and the series may have further members that aren't given here. A pair of members is compared in the methods that have both. The methods disagree on it if two put it in opposite orders, each by more than any stated margin, and it's otherwise too close to tell if one is within that margin. Signs are counted likewise. A percentage is null where the mean size is within the margin. Agreement between methods doesn't show that they're right.", "quantities": [{"quantity": "the activation energy for carrying Si through the bulk, in the direction where it's least, in eV", "methods_and_checks": ["Plane-wave DFT, on the structures of each member's meta-GGA, which began from a learned potential's search. PBEsol and RPBE are single points. An activation energy is the slope of the net transport's Arrhenius plot at 300 °C, with dilute defects in equilibrium, and includes their formation. In a compound a tracer's can be lower. This method missed its lab check. The main method differed from the measured values of 12 energies of vacancies' formation and migration by 12% on average; 5 elements' activation energies of self-diffusion by 3% on average; 5 elements' diffusion coefficients at high temperatures by a factor of 6.9 on average (all too low); 7 tracers' activation energies in compounds by 27% on average (5 too high); and 4 tracers' diffusion coefficients in compounds by a factor of 110 on average (all too low). Those are in Al, Co, Cu, Mo, MoSi2, Ni2Si, Ni3Al, NiAl, TiAl and W, and we found no firm value for Ru, Rh or Ir. Only the compounds' tracers were outside our limits. Compounds were taken as exactly stoichiometric, though a slight excess of one element can move their energies by more than these misses."], "members": [{"member": "0.2 at.% more Zr", "note": "For the Si vacancy: The potential's search left paths untried or unsettled that might be lower in the basal plane. For the Zr antisite with a vacancy: The potential's search left paths untried or unsettled that might be lower in the basal plane. For the Zr interstitial: The potential's search left paths untried or unsettled that might be lower in the basal plane.", "r²SCAN": 1.95, "PBEsol": 2.03, "RPBE": 1.78}, {"member": "stoichiometric", "note": "For the Si vacancy: The potential's search left paths untried or unsettled that might be lower in the basal plane.", "r²SCAN": 4.12, "PBEsol": 4.05, "RPBE": 3.82}, {"member": "0.2 at.% more Si", "note": "For the Si antisite with a vacancy: The potential's search left paths untried or unsettled that might be lower.", "r²SCAN": 2.74, "PBEsol": 2.71, "RPBE": 2.59}], "agreement": {"margin": 0.05, "all methods": {"on_each_member's_sign": {"agree": 3, "disagree": 0}, "on_each_pair's_order": {"agree": 3, "disagree": 0}}, "PBEsol against r²SCAN": {"on_each_member's_sign": {"agree": 3, "disagree": 0}, "on_each_pair's_order": {"agree": 3, "disagree": 0}, "mean_difference": -0.00667, "mean_absolute_difference_as_percent_of_the_mean_size": 2.0, "mean_absolute_difference_in_changes_between_members_as_percent_of_their_mean_size": 6.9}, "RPBE against r²SCAN": {"on_each_member's_sign": {"agree": 3, "disagree": 0}, "on_each_pair's_order": {"agree": 3, "disagree": 0}, "mean_difference": -0.207, "mean_absolute_difference_as_percent_of_the_mean_size": 7.0, "mean_absolute_difference_in_changes_between_members_as_percent_of_their_mean_size": 6.9}}}, {"quantity": "the activation energy for carrying Zr through the bulk, in the direction where it's least, in eV", "methods_and_checks": ["Plane-wave DFT, on the structures of each member's meta-GGA, which began from a learned potential's search. PBEsol and RPBE are single points. An activation energy is the slope of the net transport's Arrhenius plot at 300 °C, with dilute defects in equilibrium, and includes their formation. In a compound a tracer's can be lower. This method missed its lab check. The main method differed from the measured values of 12 energies of vacancies' formation and migration by 12% on average; 5 elements' activation energies of self-diffusion by 3% on average; 5 elements' diffusion coefficients at high temperatures by a factor of 6.9 on average (all too low); 7 tracers' activation energies in compounds by 27% on average (5 too high); and 4 tracers' diffusion coefficients in compounds by a factor of 110 on average (all too low). Those are in Al, Co, Cu, Mo, MoSi2, Ni2Si, Ni3Al, NiAl, TiAl and W, and we found no firm value for Ru, Rh or Ir. Only the compounds' tracers were outside our limits. Compounds were taken as exactly stoichiometric, though a slight excess of one element can move their energies by more than these misses."], "members": [{"member": "0.2 at.% more Zr", "note": "For the Si vacancy: The potential's search left paths untried or unsettled that might be lower in the basal plane. For the Zr antisite with a vacancy: The potential's search left paths untried or unsettled that might be lower in the basal plane. For the Zr interstitial: The potential's search left paths untried or unsettled that might be lower in the basal plane.", "r²SCAN": 2.22, "PBEsol": 2.09, "RPBE": 1.97}, {"member": "stoichiometric", "note": "For the Si vacancy: The potential's search left paths untried or unsettled that might be lower in the basal plane.", "r²SCAN": 5.58, "PBEsol": 5.52, "RPBE": 5.07}, {"member": "0.2 at.% more Si", "note": "For the Si antisite with a vacancy: The potential's search left paths untried or unsettled that might be lower.", "r²SCAN": 3.95, "PBEsol": 4.0, "RPBE": 3.61}], "agreement": {"margin": 0.05, "all methods": {"on_each_member's_sign": {"agree": 3, "disagree": 0}, "on_each_pair's_order": {"agree": 3, "disagree": 0}}, "PBEsol against r²SCAN": {"on_each_member's_sign": {"agree": 3, "disagree": 0}, "on_each_pair's_order": {"agree": 3, "disagree": 0}, "mean_difference": -0.0467, "mean_absolute_difference_as_percent_of_the_mean_size": 2.0, "mean_absolute_difference_in_changes_between_members_as_percent_of_their_mean_size": 5.4}, "RPBE against r²SCAN": {"on_each_member's_sign": {"agree": 3, "disagree": 0}, "on_each_pair's_order": {"agree": 3, "disagree": 0}, "mean_difference": -0.367, "mean_absolute_difference_as_percent_of_the_mean_size": 9.4, "mean_absolute_difference_in_changes_between_members_as_percent_of_their_mean_size": 7.7}}}, {"quantity": "the activation energy for carrying whole formula units through the bulk, in the direction where it's least, in eV", "methods_and_checks": ["Plane-wave DFT, on the structures of each member's meta-GGA, which began from a learned potential's search. PBEsol and RPBE are single points. An activation energy is the slope of the net transport's Arrhenius plot at 300 °C, with dilute defects in equilibrium, and includes their formation. In a compound a tracer's can be lower. This method missed its lab check. The main method differed from the measured values of 12 energies of vacancies' formation and migration by 12% on average; 5 elements' activation energies of self-diffusion by 3% on average; 5 elements' diffusion coefficients at high temperatures by a factor of 6.9 on average (all too low); 7 tracers' activation energies in compounds by 27% on average (5 too high); and 4 tracers' diffusion coefficients in compounds by a factor of 110 on average (all too low). Those are in Al, Co, Cu, Mo, MoSi2, Ni2Si, Ni3Al, NiAl, TiAl and W, and we found no firm value for Ru, Rh or Ir. Only the compounds' tracers were outside our limits. Compounds were taken as exactly stoichiometric, though a slight excess of one element can move their energies by more than these misses."], "members": [{"member": "0.2 at.% more Zr", "note": "For the Si vacancy: The potential's search left paths untried or unsettled that might be lower in the basal plane. For the Zr antisite with a vacancy: The potential's search left paths untried or unsettled that might be lower in the basal plane. For the Zr interstitial: The potential's search left paths untried or unsettled that might be lower in the basal plane.", "r²SCAN": 2.22, "PBEsol": 2.09, "RPBE": 1.96}, {"member": "stoichiometric", "note": "For the Si vacancy: The potential's search left paths untried or unsettled that might be lower in the basal plane.", "r²SCAN": 5.58, "PBEsol": 5.52, "RPBE": 5.07}, {"member": "0.2 at.% more Si", "note": "For the Si antisite with a vacancy: The potential's search left paths untried or unsettled that might be lower.", "r²SCAN": 3.95, "PBEsol": 4.0, "RPBE": 3.61}], "agreement": {"margin": 0.05, "all methods": {"on_each_member's_sign": {"agree": 3, "disagree": 0}, "on_each_pair's_order": {"agree": 3, "disagree": 0}}, "PBEsol against r²SCAN": {"on_each_member's_sign": {"agree": 3, "disagree": 0}, "on_each_pair's_order": {"agree": 3, "disagree": 0}, "mean_difference": -0.0467, "mean_absolute_difference_as_percent_of_the_mean_size": 2.0, "mean_absolute_difference_in_changes_between_members_as_percent_of_their_mean_size": 5.4}, "RPBE against r²SCAN": {"on_each_member's_sign": {"agree": 3, "disagree": 0}, "on_each_pair's_order": {"agree": 3, "disagree": 0}, "mean_difference": -0.37, "mean_absolute_difference_as_percent_of_the_mean_size": 9.4, "mean_absolute_difference_in_changes_between_members_as_percent_of_their_mean_size": 7.4}}}]}